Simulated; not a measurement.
{"subject": "Diffusion of the Co vacancy along the coincidence interface of Si-terminated CoSi2(111) with bcc Ta(110)", "series": ["Vacancies, alone or with a guest, diffusing along the coincidence interface of Si-terminated CoSi2(111) with bcc Ta(110), in which the moving element changes", "Diffusion of the Co vacancy along interfaces of CoSi2 (fluorite), in which the liner or cap changes"], "method": "Plane-wave PAW r²SCAN, at a cutoff of 510 eV, with no spin–orbit coupling, zero-point energy, tunnelling or entropy. The periodic cell has 184 sites and one defect, 9.9 Å from its images. Its size is fixed, as are the atoms at its second interface, 12.5 Å away through the CoSi2 and 9.2 Å on the other side. The perfect crystal's cell has 96 sites, and meshes that are about as dense. A learned potential proposed the defect's forms and the hops between them, some of several atoms at once, from 4.5 Å into the CoSi2, where heights are negative, to 1.0 Å beyond the interface. An optimiser of ours then relaxed on r²SCAN's forces the forms that might be lowest, and the forms and saddles of the lowest routes, aiming at 0.03 eV/Å, on 4 k-points and with a Gaussian smearing of 0.25 eV. Those runs had no spin. Hops in which atoms pass from site to site in a ring round the cell, or that take an antisite about half its width from the rest of the defect, were left out. Each relaxed hop was traced from end to end, in steps that move no atom by more than about 1 Å, so a short one may have no points but its ends and its top. No frequencies were calculated. Each energy is a single point on 23 k-points, with a search for lower electronic states, extrapolated from a smearing of 0.15 eV. There the program solves a few k-points and interpolates to the rest, and the search's trials take a coarser mesh. The other methods are such single points on r²SCAN's deciding structures, on 23 k-points, scaled to their own volume of CoSi2: PBEsol (390 eV, lengths × 0.9993) and RPBE (390 eV, lengths × 1.0144). Lengths, charges and moments are r²SCAN's. A route is a chain of hops that carries the defect on without end, at least partly along the named direction, and its migration barrier is its highest point over that defect's lowest form. Either element could hop into the vacancy, making antisites near it (up to three in the search's starts), so the defect is any such group that lacks one Co atom, and it travels whole. Routes that need a second vacancy are left out. The clean interface has the crystal's composition, and a strongly bound defect may mean that a real one doesn't. Each migration barrier counts from the lowest state in its own cell, so where the interface binds the mover it can have a higher one than the crystal and still carry more.", "known_errors": "In random cases without a gap, a second search, twice as hard and on another potential, changed the easiest direction's value by 0.03 eV on average (2% of the mean value), and by over 0.1 eV in 4 of 32, and the other direction's by 0.02 eV on average (1% of the mean value), and by over 0.1 eV in 3 of 32. In tests, mostly of metals' grain boundaries, a new search in a cell of about twice the area changed the easiest direction's value by 0.15 eV on average (8% of the mean value), and by over 0.1 eV in 7 of 12, and the other direction's by 0.13 eV on average (6% of the mean value), and by over 0.1 eV in 3 of 11. One ordered boundary or interface at 0 K isn't a real one, which is more disordered and has many routes. ", "lab_check": "This sort missed its lab check, of activation energies along wires' interfaces. Differences between liners or caps were off by 0.39 eV, or 128% of their measured size. Real liners and caps are often amorphous, and ours are crystals.", "clean_interface": {"method": "r²SCAN", "surface_cells_of_wire_and_partner": [5, 8], "angle_between_their_shortest_lattice_vectors_deg": 24.7, "wire_strain_percent": 0, "partner_principal_strains_percent": [0.5, -1.5], "wire_thickness_A": 12.5, "partner_thickness_A": 9.2, "wire_atoms_in_a_full_layer": 30, "wire_atoms_added_at_the_interface": 0, "wires_outer_layers": [{"atoms": 30, "spacing_from_the_partners_first_layer_A": 2.74}], "pairs_across_the_interface": {"Co-Ta": {"shortest_A": 2.75, "within_3.55_A": {"pairs_per_nm2": 21.3, "mean_A": 3.1}}, "Si-Ta": {"shortest_A": 2.46, "within_3.37_A": {"pairs_per_nm2": 26.2, "mean_A": 2.78}}}, "a_layer_of_the_wire": "It has 3 planes, over which its values are means. The outermost plane is 2.08 Å from the partner's first layer.", "work_of_separation_J_m2": 3.91, "work_of_parting_one_layer_within_the_wire_J_m2": 3.05, "found_by": "learned potentials' searches over translations and the number of the wire's formula units, with the lowest forms relaxed in r²SCAN. The orientation and termination were chosen, and the interface was kept sharp."}, "in_the_perfect_crystal": [{"defect": "the Co vacancy", "searched": {"PET-OMAT": {"starts": 76, "forms": 35, "paths": 218}, "r²SCAN": {"forms": 7, "paths": 2, "further_tops_looked_at": 4}}, "forms": [{"form": "A", "emptiest_Co_site_before_it_was_emptied": {"neighbours_A": {"Si": [2.3, 2.3, 2.3, 2.3, 2.3, 2.3, 2.3, 2.3]}, "next_atom_beyond_those_A": 3.76, "Voronoi_volume_A3": 10.6}, "nearest_atom_to_that_site_now_A": 2.27, "over_the_lowest_form_eV": {"r²SCAN": 0.0}}, {"form": "B", "emptiest_Co_site_before_it_was_emptied": {"neighbours_A": {"Si": [2.3, 2.3, 2.3, 2.3, 2.3, 2.3, 2.3, 2.3]}, "next_atom_beyond_those_A": 3.76, "Voronoi_volume_A3": 10.6}, "nearest_atom_to_that_site_now_A": 2.27, "host_atoms_well_off_their_sites": 1, "over_the_lowest_form_eV": {"r²SCAN": 1.42}}, {"form": "C", "antisites": ["Si on Co, 4.4 Å from the empty site"], "element_of_the_empty_site": "Si", "emptiest_Si_site_before_it_was_emptied": {"neighbours_A": {"Co": [2.3, 2.3, 2.3, 2.3], "Si": [2.66, 2.66, 2.66, 2.66, 2.66, 2.66]}, "next_atom_beyond_those_A": 3.76, "Voronoi_volume_A3": 13.5}, "nearest_atom_to_that_site_now_A": 2.15, "over_the_lowest_form_eV": {"r²SCAN": 2.16}}, {"form": "D", "antisites": ["Co on Si, 2.3 Å from the empty site", "Si on Co, 3.8 Å from the empty site"], "element_of_the_empty_site": "Co", "emptiest_Co_site_before_it_was_emptied": {"neighbours_A": {"Si": [2.3, 2.3, 2.3, 2.3, 2.3, 2.3, 2.3, 2.3]}, "next_atom_beyond_those_A": 3.76, "Voronoi_volume_A3": 10.6}, "nearest_atom_to_that_site_now_A": 1.95, "over_the_lowest_form_eV": {"r²SCAN": 2.42}}, {"form": "E", "antisites": ["Si on Co, 3.8 Å from the empty site"], "atoms_between_sites": ["Co"], "element_of_the_empty_site": "Co", "emptiest_Co_site_before_it_was_emptied": {"neighbours_A": {"Si": [2.3, 2.3, 2.3, 2.3, 2.3, 2.3, 2.3, 2.3]}, "next_atom_beyond_those_A": 3.76, "Voronoi_volume_A3": 10.6}, "nearest_atom_to_that_site_now_A": 2.16, "host_atoms_well_off_their_sites": 1, "over_the_lowest_form_eV": {"r²SCAN": 2.59}}, {"form": "F", "antisites": ["Si on Co, 2.3 Å from the empty site", "Si on Co, 2.3 Å from the empty site"], "atoms_between_sites": ["Co"], "element_of_the_empty_site": "Si", "emptiest_Si_site_before_it_was_emptied": {"neighbours_A": {"Co": [2.3, 2.3, 2.3, 2.3], "Si": [2.66, 2.66, 2.66, 2.66, 2.66, 2.66]}, "next_atom_beyond_those_A": 3.76, "Voronoi_volume_A3": 13.5}, "nearest_atom_to_that_site_now_A": 1.96, "host_atoms_well_off_their_sites": 1, "over_the_lowest_form_eV": {"r²SCAN": 2.94}}, {"form": "G", "emptiest_Co_site_before_it_was_emptied": {"neighbours_A": {"Si": [2.3, 2.3, 2.3, 2.3, 2.3, 2.3, 2.3, 2.3]}, "next_atom_beyond_those_A": 3.76, "Voronoi_volume_A3": 10.6}, "nearest_atom_to_that_site_now_A": 2.26, "host_atoms_well_off_their_sites": 2, "over_the_lowest_form_eV": {"r²SCAN": 3.37}}], "main_hops": [{"hop": 1, "between_forms": ["A", "B"], "atoms_that_move_A": [["Co", 2.55]], "Co_at_the_top": {"neighbours_A": {"Si": [2.13, 2.14, 2.16, 2.17]}, "next_atom_beyond_those_A": 2.74, "Voronoi_volume_A3": 13.2, "Bader_charge_e": -0.87}, "top_over_its_two_ends_eV": {"r²SCAN": [2.63, 1.2]}, "top_over_the_lowest_form_eV": {"r²SCAN": 2.63}}], "lowest_route_in_any_direction": {"hops_in_a_repeat": 2, "repeat_A": 3.76, "highest_hop": 1, "migration_barrier_eV": {"r²SCAN": 2.63, "PBEsol": 2.56, "RPBE": 2.32}}}], "at_the_interface": [{"defect": "the Co vacancy", "searched": {"PET-OMAT": {"starts": 791, "forms": 294, "paths": 579}, "r²SCAN": {"forms": 10, "paths": 7, "further_tops_looked_at": 29}}, "forms": [{"form": "A", "emptiest_Co_site_before_it_was_emptied": {"height_A": -2.16, "neighbours_A": {"Si": [2.16, 2.17, 2.19, 2.21, 2.23, 2.28, 2.39]}, "next_atom_beyond_those_A": 3.07, "Voronoi_volume_A3": 10.7}, "nearest_atom_to_that_site_now_A": 1.86, "over_the_lowest_form_eV": {"r²SCAN": 0.0}}, {"form": "B", "atoms_between_sites": ["Co", "Co", "Co", "Si", "Si"], "element_of_the_empty_site": "Si", "emptiest_Si_site_before_it_was_emptied": {"height_A": -1.15, "neighbours_A": {"Co": [2.19, 2.3, 2.32], "Si": [2.45, 2.52], "Ta": [2.46]}, "next_atom_beyond_those_A": 2.84, "Voronoi_volume_A3": 13.8}, "nearest_atom_to_that_site_now_A": 1.17, "over_the_lowest_form_eV": {"r²SCAN": 0.68}}, {"form": "C", "emptiest_Co_site_before_it_was_emptied": {"height_A": -2.16, "neighbours_A": {"Si": [2.16, 2.17, 2.19, 2.21, 2.23, 2.28, 2.39]}, "next_atom_beyond_those_A": 3.07, "Voronoi_volume_A3": 10.7}, "nearest_atom_to_that_site_now_A": 1.87, "host_atoms_well_off_their_sites": 1, "over_the_lowest_form_eV": {"r²SCAN": 0.8}}, {"form": "D", "emptiest_Co_site_before_it_was_emptied": {"height_A": -2.16, "neighbours_A": {"Si": [2.16, 2.17, 2.19, 2.21, 2.23, 2.28, 2.39]}, "next_atom_beyond_those_A": 3.07, "Voronoi_volume_A3": 10.7}, "nearest_atom_to_that_site_now_A": 1.9, "host_atoms_well_off_their_sites": 1, "over_the_lowest_form_eV": {"r²SCAN": 0.99}}, {"form": "E", "emptiest_Co_site_before_it_was_emptied": {"height_A": -2.16, "neighbours_A": {"Si": [2.16, 2.17, 2.19, 2.21, 2.23, 2.28, 2.39]}, "next_atom_beyond_those_A": 3.07, "Voronoi_volume_A3": 10.7}, "nearest_atom_to_that_site_now_A": 1.37, "over_the_lowest_form_eV": {"r²SCAN": 1.01}}, {"form": "F", "emptiest_Co_site_before_it_was_emptied": {"height_A": -2.16, "neighbours_A": {"Si": [2.16, 2.17, 2.19, 2.21, 2.23, 2.28, 2.39]}, "next_atom_beyond_those_A": 3.07, "Voronoi_volume_A3": 10.7}, "nearest_atom_to_that_site_now_A": 1.15, "over_the_lowest_form_eV": {"r²SCAN": 1.05}}, {"form": "G", "emptiest_Co_site_before_it_was_emptied": {"height_A": -2.16, "neighbours_A": {"Si": [2.16, 2.17, 2.19, 2.21, 2.23, 2.28, 2.39]}, "next_atom_beyond_those_A": 3.07, "Voronoi_volume_A3": 10.7}, "nearest_atom_to_that_site_now_A": 1.24, "over_the_lowest_form_eV": {"r²SCAN": 1.43}}, {"form": "H", "emptiest_Co_site_before_it_was_emptied": {"height_A": -1.44, "neighbours_A": {"Si": [2.32, 2.33, 2.33, 2.33, 2.36, 2.42, 2.51]}, "next_atom_beyond_those_A": 2.85, "Voronoi_volume_A3": 12.4}, "nearest_atom_to_that_site_now_A": 2.23, "host_atoms_well_off_their_sites": 1, "over_the_lowest_form_eV": {"r²SCAN": 1.74}}, {"form": "I", "emptiest_Co_site_before_it_was_emptied": {"height_A": -2.16, "neighbours_A": {"Si": [2.16, 2.17, 2.19, 2.21, 2.23, 2.28, 2.39]}, "next_atom_beyond_those_A": 3.07, "Voronoi_volume_A3": 10.7}, "nearest_atom_to_that_site_now_A": 1.85, "host_atoms_well_off_their_sites": 1, "over_the_lowest_form_eV": {"r²SCAN": 2.07}}, {"form": "J", "emptiest_Co_site_before_it_was_emptied": {"height_A": -2.16, "neighbours_A": {"Si": [2.16, 2.17, 2.19, 2.21, 2.23, 2.28, 2.39]}, "next_atom_beyond_those_A": 3.07, "Voronoi_volume_A3": 10.7}, "nearest_atom_to_that_site_now_A": 1.9, "host_atoms_well_off_their_sites": 1, "over_the_lowest_form_eV": {"r²SCAN": 2.27}}], "main_hops": [{"hop": 1, "between_forms": ["A", "H"], "atoms_that_move_A": [["Co", 2.65]], "Co_at_the_top": {"height_A": -2.53, "neighbours_A": {"Si": [2.15, 2.17, 2.17, 2.28]}, "next_atom_beyond_those_A": 2.68, "Voronoi_volume_A3": 14.3, "Bader_charge_e": -0.6}, "top_over_its_two_ends_eV": {"r²SCAN": [2.74, 0.99]}, "top_over_the_lowest_form_eV": {"r²SCAN": 2.74}}, {"hop": 2, "between_forms": ["J", "A"], "atoms_that_move_A": [["Co", 2.58], ["Si", 1.5], ["Co", 1.21]], "Co_at_the_top": {"height_A": -0.97, "neighbours_A": {"Si": [2.12, 2.15, 2.3, 2.34], "Ta": [2.33]}, "next_atom_beyond_those_A": 2.68, "Voronoi_volume_A3": 12.2, "Bader_charge_e": -1.06}, "top_over_its_two_ends_eV": {"r²SCAN": [0.58, 2.85]}, "top_over_the_lowest_form_eV": {"r²SCAN": 2.85}}, {"hop": 3, "between_forms": ["I", "E"], "atoms_that_move_A": [["Co", 2.26]], "Co_at_the_top": {"height_A": -2.5, "neighbours_A": {"Si": [2.17, 2.23, 2.23, 2.43], "Co": [2.61]}, "next_atom_beyond_those_A": 2.76, "Voronoi_volume_A3": 13.5, "Bader_charge_e": -0.38, "moment_muB": 0.71}, "top_over_its_two_ends_eV": {"r²SCAN": [0.86, 1.92]}, "top_over_the_lowest_form_eV": {"r²SCAN": 2.93}}, {"hop": 4, "between_forms": ["G", "J"], "atoms_that_move_A": [["Co", 2.06], ["Si", 1.36]], "Co_at_the_top": {"height_A": -0.8, "neighbours_A": {"Si": [2.17, 2.19, 2.22]}, "next_atom_beyond_those_A": 2.65, "Voronoi_volume_A3": 13.5, "Bader_charge_e": -0.78}, "top_over_its_two_ends_eV": {"r²SCAN": [1.54, 0.7]}, "top_over_the_lowest_form_eV": {"r²SCAN": 2.98}}], "lowest_route_along_[-101]": {"hops_in_a_repeat": 6, "repeat_A": {"[-101]": 5.64, "[1-21]": 3.26}, "highest_hop": 4, "migration_barrier_eV": {"r²SCAN": 2.98, "PBEsol": 2.72, "RPBE": 2.54}}, "lowest_route_along_[1-21]": {"hops_in_a_repeat": 6, "repeat_A": {"[-101]": 5.64, "[1-21]": 3.26}, "highest_hop": 4, "migration_barrier_eV": {"r²SCAN": 2.98, "PBEsol": 2.72, "RPBE": 2.54}}}], "result": {"in the perfect crystal": {"migration_barrier_eV": {"r²SCAN": 2.63, "PBEsol": 2.56, "RPBE": 2.32}}, "along [-101]": {"migration_barrier_eV": {"r²SCAN": 2.98, "PBEsol": 2.72, "RPBE": 2.54}}, "along [1-21]": {"migration_barrier_eV": {"r²SCAN": 2.98, "PBEsol": 2.72, "RPBE": 2.54}}, "segregation_energy_eV_negative_if_bound": {"r²SCAN": -1.08, "PBEsol": -1.1, "RPBE": -1.03}, "easiest_top_over_the_lowest_state_in_the_perfect_crystal_eV": {"r²SCAN": 1.9, "PBEsol": 1.62, "RPBE": 1.51}, "easiest_direction_less_the_perfect_crystal_eV": {"r²SCAN": 0.35, "PBEsol": 0.16, "RPBE": 0.22}, "agreement": "The methods agree on the sign. In r²SCAN, PBEsol and RPBE the migration barrier is higher along the interface. They span 0.19 eV, or 54% of the largest.", "with_the_segregation_energy_counted": {"about": "That difference plus the segregation energy is the change in the activation energy of the flux that this defect carries, while it's dilute and in equilibrium with the perfect crystal. A strongly bound one soon fills its sites, and then gains less. Another defect may carry more.", "easiest_direction_less_the_perfect_crystal_eV": {"r²SCAN": -0.73, "PBEsol": -0.94, "RPBE": -0.81}, "agreement": "The methods agree on the sign. In r²SCAN, PBEsol and RPBE that flux has a lower activation energy along the interface. They span 0.21 eV, or 22% of the largest."}, "log10_rates": {"about": "The common logarithm of (kT/h) exp(−E/kT), per second, with that migration barrier as E. The prefactor is assumed, and entropies and correlation are left out, so it may be off by a few powers of ten. It's for a defect that is already there.", "at_100_C": {"easiest direction": {"r²SCAN": -27.4, "PBEsol": -23.8, "RPBE": -21.4, "spread": 6.0}, "perfect crystal": {"r²SCAN": -22.6, "PBEsol": -21.7, "RPBE": -18.4, "spread": 4.2}}, "at_400_C": {"easiest direction": {"r²SCAN": -9.2, "PBEsol": -7.2, "RPBE": -5.9, "spread": 3.3}, "perfect crystal": {"r²SCAN": -6.5, "PBEsol": -6.0, "RPBE": -4.2, "spread": 2.3}}}}, "structures": {"of": "the Co vacancy, at the interface, relaxed in r²SCAN", "cell_A": [[-7.5171, 6.51, 0.0], [-11.2757, -6.51, 0.0], [-0.9638, 0.3663, 21.6601]], "interface_at_z_A": 10.83, "symbols": "Si Si Si Si Si Si Si Si Si Si Ta Ta Ta Ta Ta Ta Ta Ta Si Si Si Si Si Si Si Si Si Si Ta Ta Ta Ta Ta Ta Ta Ta Co Co Co Co Co Co Co Co Co Co Si Si Si Si Si Si Si Si Si Si Si Si Si Si Si Si Si Si Si Si Si Si Si Si Si Si Si Si Si Si Ta Ta Ta Ta Ta Ta Ta Ta Ta Ta Ta Ta Ta Ta Ta Ta Ta Ta Ta Ta Ta Ta Ta Ta Si Si Si Si Si Si Si Si Si Si Si Si Si Si Si Si Si Si Si Si Si Si Si Si Si Si Si Si Si Si Ta Ta Ta Ta Ta Ta Ta Ta Ta Ta Ta Ta Ta Ta Ta Ta Ta Ta Ta Ta Ta Ta Ta Ta Co Co Co Co Co Co Co Co Co Co Co Co Co Co Co Co Co Co Co Co Co Co Co Co Co Co Co Co Co", "lowest_form_A": [[-7.97, 1.09, 20.92], [-9.78, 4.45, 20.94], [-4.09, 1.45, 21.07], [-5.64, 4.23, 21.1], [-5.9, -2.24, 20.91], [-8.7, 1.96, 0.83], [-3.13, -1.37, 0.68], [-5.03, 1.87, 0.8], [-6.89, 5.12, 0.7], [-6.68, -1.42, 0.64], [-8.97, 5.89, 18.9], [-4.03, 0.5, 18.8], [-11.76, 4.23, 18.9], [-6.56, 1.83, 18.96], [-6.92, -0.99, 18.93], [-9.18, 2.94, 18.95], [-9.56, 0.11, 18.99], [-6.44, 4.7, 18.82], [-2.33, 4.35, 20.92], [-4.14, 7.7, 20.94], [1.55, 4.7, 21.07], [0.0, 7.49, 21.1], [-0.26, 1.02, 20.91], [-3.06, 5.22, 0.83], [2.51, 1.88, 0.68], [0.61, 5.12, 0.8], [-1.25, 8.37, 0.7], [-1.04, 1.84, 0.64], [-3.33, 9.15, 18.9], [1.61, 3.76, 18.8], [-6.12, 7.49, 18.9], [-0.92, 5.08, 18.96], [-1.29, 2.26, 18.93], [-3.55, 6.2, 18.95], [-3.92, 3.37, 18.99], [-0.8, 7.95, 18.82], [-8.58, -0.28, 0.44], [-11.56, 3.22, 21.52], [-5.88, 0.07, 21.33], [-7.77, 3.37, 21.39], [-2.26, 0.11, 21.43], [-2.95, 2.98, 0.44], [-5.92, 6.47, 21.52], [-0.24, 3.32, 21.33], [-2.13, 6.62, 21.39], [3.38, 3.36, 21.43], [-5.04, -0.23, 2.18], [-6.94, 3.03, 2.24], [-1.32, -0.24, 2.18], [-8.96, -0.17, 2.57], [-10.7, 3.01, 2.22], [-6.98, 0.88, 3.86], [-8.85, 4.16, 3.83], [-3.22, 0.84, 3.81], [-5.13, 4.15, 3.85], [-5.1, -2.38, 3.75], [-3.22, -1.31, 5.28], [-5.13, 1.98, 5.34], [-7.0, 5.18, 5.29], [-6.98, -1.28, 5.2], [-8.88, 1.98, 5.38], [-5.12, -0.22, 6.75], [-6.98, 3.04, 6.92], [-1.38, -0.23, 6.89], [-8.9, -0.2, 6.89], [-10.77, 3.08, 6.9], [-8.85, 4.15, 8.4], [-3.2, 0.95, 8.37], [-5.14, 4.2, 8.41], [-5.22, -2.36, 8.31], [-7.09, 0.86, 8.36], [-3.89, -0.92, 9.74], [-5.16, 1.35, 9.75], [-6.96, 5.17, 9.83], [-6.75, -1.07, 9.88], [-8.95, 2.12, 9.82], [-13.21, 3.47, 11.82], [-2.67, 1.33, 11.83], [-10.31, 4.97, 11.92], [-5.23, 2.64, 11.91], [-5.33, -0.22, 11.92], [-7.8, 3.76, 11.85], [-7.96, 0.9, 11.83], [-10.63, 2.2, 11.86], [-11.78, 4.22, 14.22], [-6.86, -1.07, 14.22], [-8.95, 5.86, 14.21], [-9.41, 0.16, 14.24], [-4.01, 0.57, 14.24], [-6.38, 4.62, 14.22], [-6.62, 1.78, 14.23], [-9.2, 3.0, 14.23], [-10.37, 5.05, 16.54], [-5.47, -0.25, 16.53], [-13.19, 3.42, 16.53], [-8.04, 0.97, 16.58], [-2.61, 1.39, 16.54], [-10.61, 2.2, 16.56], [-5.21, 2.6, 16.56], [-7.8, 3.8, 16.54], [0.59, 3.02, 2.19], [-1.31, 6.3, 2.24], [4.32, 3.02, 2.17], [-3.31, 3.09, 2.57], [-5.06, 6.25, 2.22], [-1.35, 4.12, 3.91], [-3.2, 7.42, 3.84], [2.44, 4.09, 3.75], [0.5, 7.41, 3.86], [0.53, 0.85, 3.73], [2.44, 1.92, 5.26], [0.5, 5.24, 5.36], [-1.36, 8.48, 5.31], [-1.38, 1.93, 5.26], [-3.22, 5.23, 5.41], [0.63, 3.01, 6.56], [-1.36, 6.31, 6.94], [4.26, 3.06, 6.89], [-3.29, 3.05, 6.94], [-5.14, 6.34, 6.89], [-3.28, 7.49, 8.44], [2.37, 4.2, 8.29], [0.51, 7.44, 8.44], [0.39, 0.82, 8.31], [-1.64, 4.2, 8.49], [2.06, 2.21, 9.66], [0.5, 5.0, 9.68], [-1.32, 8.5, 9.82], [-1.3, 2.04, 9.85], [-3.35, 5.41, 9.85], [-7.57, 6.72, 11.8], [2.97, 4.59, 11.78], [-4.67, 8.23, 11.94], [0.44, 5.93, 11.95], [0.32, 3.05, 11.76], [-2.14, 7.04, 11.87], [-2.33, 4.15, 11.84], [-4.99, 5.42, 11.86], [-6.15, 7.47, 14.19], [-1.2, 2.2, 14.18], [-3.31, 9.12, 14.22], [-3.78, 3.41, 14.23], [1.62, 3.82, 14.19], [-0.74, 7.88, 14.23], [-0.98, 5.03, 14.22], [-3.57, 6.25, 14.23], [-4.74, 8.3, 16.53], [0.17, 3.01, 16.51], [-7.55, 6.68, 16.52], [-2.4, 4.23, 16.58], [3.02, 4.64, 16.54], [-4.97, 5.45, 16.55], [0.42, 5.85, 16.56], [-2.17, 7.06, 16.54], [-6.98, -1.26, 2.86], [-8.84, 2.0, 3.1], [-3.2, -1.31, 2.96], [-5.14, 1.91, 3.06], [-6.98, 5.2, 2.96], [-5.14, -2.37, 6.07], [-7.0, 0.85, 6.15], [-8.86, 4.14, 6.15], [-3.24, 0.88, 6.14], [-5.12, 4.15, 6.15], [-10.81, 3.3, 9.3], [-6.88, 2.96, 9.32], [-1.52, -0.29, 9.43], [-8.92, -0.17, 9.38], [-1.35, 1.98, 2.89], [-3.19, 5.26, 3.12], [2.43, 1.93, 2.95], [0.48, 5.16, 3.07], [-1.34, 8.47, 2.98], [0.49, 0.83, 6.02], [-1.35, 4.07, 6.26], [-3.22, 7.4, 6.16], [2.46, 4.16, 6.02], [0.51, 7.41, 6.18], [-5.22, 6.47, 9.26], [0.28, 3.07, 8.7], [-1.35, 6.32, 9.32], [4.2, 3.14, 9.36], [-3.44, 3.04, 9.46]], "top_of_the_easiest_route_A": [[-7.97, 1.09, 20.92], [-9.78, 4.45, 20.94], [-4.09, 1.45, 21.07], [-5.64, 4.23, 21.1], [-5.9, -2.24, 20.91], [-8.7, 1.96, 0.83], [-3.13, -1.37, 0.68], [-5.03, 1.87, 0.8], [-6.89, 5.12, 0.7], [-6.68, -1.42, 0.64], [-8.97, 5.89, 18.9], [-4.03, 0.5, 18.8], [-11.76, 4.23, 18.9], [-6.56, 1.83, 18.96], [-6.92, -0.99, 18.93], [-9.18, 2.94, 18.95], [-9.56, 0.11, 18.99], [-6.44, 4.7, 18.82], [-2.33, 4.35, 20.92], [-4.14, 7.7, 20.94], [1.55, 4.7, 21.07], [0.0, 7.49, 21.1], [-0.26, 1.02, 20.91], [-3.06, 5.22, 0.83], [2.51, 1.88, 0.68], [0.61, 5.12, 0.8], [-1.25, 8.37, 0.7], [-1.04, 1.84, 0.64], [-3.33, 9.15, 18.9], [1.61, 3.76, 18.8], [-6.12, 7.49, 18.9], [-0.92, 5.08, 18.96], [-1.29, 2.26, 18.93], [-3.55, 6.2, 18.95], [-3.92, 3.37, 18.99], [-0.8, 7.95, 18.82], [-8.58, -0.28, 0.44], [-11.56, 3.22, 21.52], [-5.88, 0.07, 21.33], [-7.77, 3.37, 21.39], [-2.26, 0.11, 21.43], [-2.95, 2.98, 0.44], [-5.92, 6.47, 21.52], [-0.24, 3.32, 21.33], [-2.13, 6.62, 21.39], [3.38, 3.36, 21.43], [-5.0, -0.29, 2.19], [-6.89, 2.99, 2.23], [-1.28, -0.28, 2.16], [-8.86, -0.24, 2.58], [-10.64, 2.96, 2.22], [-6.91, 0.78, 3.91], [-8.78, 4.09, 3.84], [-3.16, 0.76, 3.79], [-5.08, 4.08, 3.8], [-5.02, -2.46, 3.78], [-3.12, -1.41, 5.28], [-5.03, 1.82, 5.34], [-6.89, 5.12, 5.25], [-6.87, -1.42, 5.3], [-8.73, 1.86, 5.4], [-4.94, -0.35, 6.95], [-6.86, 2.89, 6.9], [-1.24, -0.28, 6.77], [-8.76, -0.37, 6.92], [-10.62, 2.98, 6.92], [-8.63, 3.95, 8.39], [-3.05, 0.82, 8.32], [-5.03, 3.92, 8.35], [-4.94, -2.52, 8.34], [-6.96, 0.68, 8.43], [-2.0, -0.79, 9.8], [-4.93, 1.57, 9.8], [-6.72, 4.96, 9.91], [-6.7, -1.35, 9.86], [-9.0, 1.93, 9.8], [-13.24, 3.55, 11.8], [-2.88, 1.44, 11.79], [-10.62, 5.08, 11.96], [-5.36, 2.96, 11.86], [-5.52, -0.1, 11.93], [-8.05, 3.88, 11.79], [-8.04, 0.99, 11.91], [-10.65, 2.26, 11.97], [-11.88, 4.29, 14.25], [-6.93, -0.95, 14.26], [-9.07, 5.93, 14.2], [-9.51, 0.24, 14.25], [-4.12, 0.68, 14.23], [-6.48, 4.73, 14.16], [-6.68, 1.9, 14.23], [-9.27, 3.08, 14.26], [-10.41, 5.09, 16.55], [-5.51, -0.19, 16.55], [-13.22, 3.47, 16.56], [-8.07, 1.03, 16.6], [-2.67, 1.43, 16.55], [-10.64, 2.24, 16.57], [-5.26, 2.66, 16.56], [-7.84, 3.85, 16.54], [0.64, 2.99, 2.18], [-1.25, 6.25, 2.23], [4.38, 2.97, 2.17], [-3.27, 3.01, 2.57], [-5.02, 6.22, 2.21], [-1.27, 4.07, 3.84], [-3.13, 7.36, 3.76], [2.5, 4.03, 3.81], [0.59, 7.35, 3.85], [0.59, 0.82, 3.68], [2.54, 1.85, 5.24], [0.64, 5.13, 5.34], [-1.23, 8.39, 5.28], [-1.29, 1.88, 5.19], [-3.14, 5.1, 5.34], [0.65, 2.94, 6.72], [-1.22, 6.17, 6.83], [4.43, 2.92, 6.86], [-3.16, 2.95, 6.86], [-5.03, 6.22, 6.69], [-2.96, 7.24, 8.24], [2.61, 3.94, 8.42], [0.65, 7.13, 8.38], [0.57, 0.75, 8.15], [-1.34, 4.07, 8.33], [3.14, 1.36, 9.95], [0.67, 4.39, 9.78], [-0.95, 8.39, 9.87], [-1.17, 2.2, 10.04], [-3.31, 5.24, 9.72], [-7.8, 6.78, 11.8], [2.93, 4.77, 11.85], [-4.83, 8.57, 12.23], [0.35, 6.0, 11.8], [0.13, 3.19, 12.09], [-2.26, 7.21, 11.8], [-2.43, 4.3, 11.85], [-5.05, 5.81, 11.77], [-6.3, 7.55, 14.28], [-1.37, 2.27, 14.26], [-3.33, 9.23, 14.3], [-3.89, 3.54, 14.21], [1.55, 3.94, 14.31], [-0.82, 7.94, 14.24], [-1.07, 5.12, 14.22], [-3.63, 6.36, 14.21], [-4.78, 8.34, 16.57], [0.1, 3.04, 16.57], [-7.62, 6.7, 16.54], [-2.46, 4.28, 16.58], [2.98, 4.7, 16.57], [-5.02, 5.51, 16.54], [0.38, 5.89, 16.56], [-2.2, 7.1, 16.54], [-6.9, -1.35, 2.93], [-8.76, 1.94, 3.11], [-3.14, -1.38, 2.96], [-5.1, 1.84, 3.06], [-6.93, 5.16, 2.95], [-4.99, -2.49, 6.09], [-6.86, 0.7, 6.22], [-8.73, 4.06, 6.18], [-3.11, 0.77, 6.1], [-5.04, 3.99, 6.08], [-3.05, -2.98, 9.54], [-4.47, -0.61, 9.47], [-6.87, 2.74, 9.36], [-8.82, -0.38, 9.38], [-1.31, 1.94, 2.87], [-3.14, 5.19, 3.08], [2.49, 1.89, 2.94], [0.57, 5.12, 3.07], [-1.26, 8.41, 2.96], [0.59, 0.82, 5.95], [-1.25, 4.0, 6.14], [-3.09, 7.29, 6.05], [2.53, 3.99, 6.15], [0.65, 7.31, 6.17], [-5.18, 6.15, 8.92], [1.01, 1.76, 10.04], [-1.17, 6.12, 9.3], [4.53, 2.9, 9.26], [-3.12, 2.93, 9.25]]}, "run_times": ["search for forms and paths on the learned potential PET-OMAT (183 atoms): 10,707 s on 16 vCPUs (AMD EPYC).", "r²SCAN relaxations of forms, paths and saddles in the DFT code, 33 runs (183 atoms): 271 to 6,450 s each on 16 vCPUs (AMD EPYC, AMD EPYC 9755, Intel Xeon, Intel Xeon 6975P-C).", "search for forms and paths on the learned potential PET-OMAT, 16 runs (95 to 183 atoms): 4 to 2,482 s each on 8 vCPUs (AMD EPYC, Intel Xeon).", "r²SCAN single point, with a search for lower electronic states, in the DFT code, 5 runs (183 atoms): 2,012 to 6,841 s each on 16 vCPUs (AMD EPYC, Intel Xeon).", "r²SCAN single point, with a search for lower electronic states, in the DFT code, 9 runs (183 atoms): 66 to 115 s each on one H100.", "r²SCAN single point, with a search for lower electronic states, in the DFT code, in which at least one calculation stopped for want of memory (183 atoms): 2,276 s on 16 vCPUs (AMD EPYC).", "PBEsol stresses of the perfect crystal, for its lattice, in the DFT code (3 atoms): 6 s on 16 vCPUs (AMD EPYC).", "PBEsol single point, with a search for lower electronic states, in the DFT code, 2 runs (183 atoms): 32 to 34 s each on one H100.", "PBEsol single point, with a search for lower electronic states, in the DFT code (183 atoms): 1,477 s on 16 vCPUs (Intel Xeon).", "RPBE stresses of the perfect crystal, for its lattice, in the DFT code (3 atoms): 6 s on 16 vCPUs (AMD EPYC).", "RPBE single point, with a search for lower electronic states, in the DFT code, 3 runs (183 atoms): 37 to 50 s each on one H100.", "r²SCAN single point, with a search for lower electronic states, in the DFT code, 2 runs (95 to 184 atoms): 33 to 60 s each on one H200.", "PBEsol single point, with a search for lower electronic states, in the DFT code (184 atoms): 40 s on one H200.", "RPBE single point, with a search for lower electronic states, in the DFT code (184 atoms): 38 s on one H200.", "r²SCAN relaxations of forms, paths and saddles in the DFT code, 8 runs (95 atoms): 52 to 483 s each on 8 vCPUs (AMD EPYC).", "r²SCAN single point, with a search for lower electronic states, in the DFT code, 8 runs (95 to 96 atoms): 340 to 666 s each on 8 vCPUs (AMD EPYC).", "r²SCAN single point, with a search for lower electronic states, in the DFT code, in which at least one calculation stopped for want of memory (95 atoms): 644 s on 8 vCPUs (AMD EPYC).", "PBEsol single point, with a search for lower electronic states, in the DFT code, 3 runs (95 to 96 atoms): 149 to 234 s each on 8 vCPUs (AMD EPYC).", "RPBE single point, with a search for lower electronic states, in the DFT code, 3 runs (95 to 96 atoms): 137 to 205 s each on 8 vCPUs (AMD EPYC)."]}